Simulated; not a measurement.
{"series": "Adsorption of the compounds SiX4 on β-Si₃N₄(0001) with 6.0 F and 6.0 NH per nm², beyond DFT", "what_changes": "the ligands", "about": "These values are gathered from the members' own records, and the series may have further members that aren't given here. A pair of members is compared in the methods that have both. The methods disagree on it if two put it in opposite orders, each by more than any stated margin, and it's otherwise too close to tell if one is within that margin. Signs are counted likewise. A percentage is null where the mean size is within the margin. Agreement between methods doesn't show that they're right.", "quantities": [{"quantity": "adsorption energy, in eV", "methods_and_checks": ["Plane-wave PAW DFT, with one adsorbate in a periodic slab's cell. A learned potential proposed the poses, r²SCAN+rVV10 relaxed the best, and the other functionals took its lowest structure, which they relaxed again on metals and left as it was elsewhere, so another form may be lower in them. Each value is for the lowest structure found in which the adsorbate stays whole, counted from the clean slab and the free adsorbate, and is negative for binding. A member that reacted in every start, or in effect in its lowest structure, is missing. Reactions weren't searched for and no barrier was calculated, so a member with no remark on a lower product may be only metastable too. Members can also differ in their cell, as each one's coverage shows, and unlike surfaces in their slab's thickness and in how fully they're ended. The methods beyond DFT are single points on r²SCAN+rVV10's structures. The RPA takes the whole slab and PBEsol's orbitals, and rSE adds renormalised single excitations. A CCSD(T)-corrected value is RPA+rSE's on the slab, or failing that r²SCAN+rVV10's, plus CCSD(T)'s difference from it on a capped cluster."], "members": [{"member": "SiH4", "note": "0.7 per nm²; no bond to the surface; in r²SCAN+rVV10 its class is unchecked against measurements; in CCSD(T) its class is unchecked against measurements", "CCSD(T)-corrected": -0.22, "RPA+rSE": -0.24, "RPA": -0.16, "r²SCAN+rVV10": -0.26, "rev-vdW-DF2": -0.23, "RPBE-D3": -0.25, "HSE06-D3": -0.31, "ωB97M-V": -0.29}, {"member": "SiCl4", "note": "0.7 per nm²; no bond to the surface; in r²SCAN+rVV10 its class is unchecked against measurements; in CCSD(T) its class is unchecked against measurements", "CCSD(T)-corrected": -0.33, "RPA+rSE": -0.35, "RPA": -0.28, "r²SCAN+rVV10": -0.39, "rev-vdW-DF2": -0.32, "RPBE-D3": -0.35, "HSE06-D3": -0.46, "ωB97M-V": -0.42}], "agreement": {"margin": 0.05, "all methods": {"on_each_member's_sign": {"agree": 2, "disagree": 0}, "on_each_pair's_order": {"agree": 1, "disagree": 0}}, "RPA+rSE against CCSD(T)-corrected": {"on_each_member's_sign": {"agree": 2, "disagree": 0}, "on_each_pair's_order": {"agree": 1, "disagree": 0}, "mean_difference": -0.02, "mean_absolute_difference_as_percent_of_the_mean_size": 7.3, "mean_absolute_difference_in_changes_between_members_as_percent_of_their_mean_size": 0.0}, "RPA against CCSD(T)-corrected": {"on_each_member's_sign": {"agree": 2, "disagree": 0}, "on_each_pair's_order": {"agree": 1, "disagree": 0}, "mean_difference": 0.055, "mean_absolute_difference_as_percent_of_the_mean_size": 20.0, "mean_absolute_difference_in_changes_between_members_as_percent_of_their_mean_size": 9.1}, "r²SCAN+rVV10 against CCSD(T)-corrected": {"on_each_member's_sign": {"agree": 2, "disagree": 0}, "on_each_pair's_order": {"agree": 1, "disagree": 0}, "mean_difference": -0.05, "mean_absolute_difference_as_percent_of_the_mean_size": 18.2, "mean_absolute_difference_in_changes_between_members_as_percent_of_their_mean_size": 18.2}, "rev-vdW-DF2 against CCSD(T)-corrected": {"on_each_member's_sign": {"agree": 2, "disagree": 0}, "on_each_pair's_order": {"agree": 1, "disagree": 0}, "mean_difference": 0.0, "mean_absolute_difference_as_percent_of_the_mean_size": 3.6, "mean_absolute_difference_in_changes_between_members_as_percent_of_their_mean_size": 18.2}, "RPBE-D3 against CCSD(T)-corrected": {"on_each_member's_sign": {"agree": 2, "disagree": 0}, "on_each_pair's_order": {"agree": 1, "disagree": 0}, "mean_difference": -0.025, "mean_absolute_difference_as_percent_of_the_mean_size": 9.1, "mean_absolute_difference_in_changes_between_members_as_percent_of_their_mean_size": 9.1}, "HSE06-D3 against CCSD(T)-corrected": {"on_each_member's_sign": {"agree": 2, "disagree": 0}, "on_each_pair's_order": {"agree": 1, "disagree": 0}, "mean_difference": -0.11, "mean_absolute_difference_as_percent_of_the_mean_size": 40.0, "mean_absolute_difference_in_changes_between_members_as_percent_of_their_mean_size": 36.4}, "ωB97M-V against CCSD(T)-corrected": {"on_each_member's_sign": {"agree": 2, "disagree": 0}, "on_each_pair's_order": {"agree": 1, "disagree": 0}, "mean_difference": -0.08, "mean_absolute_difference_as_percent_of_the_mean_size": 29.1, "mean_absolute_difference_in_changes_between_members_as_percent_of_their_mean_size": 18.2}}}]}